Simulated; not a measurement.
{"material": "I4/mmm XeF₂(211) on F-43m GaSb(110)", "family": "junctions of semiconductors and insulators", "design": {"substrate": "GaSb", "film": "XeF2", "fit": 1}, "method": "Our DFT code. r²SCAN+rVV10 with PAW at 480 eV and a dipole correction, on two stoichiometric slabs that meet at one interface, in vacuum. A metal's slab is about 12 Å thick, and another's about 18 to 22 Å, or less in the densest crystals. The learned potential PET-MAD, with D3, thins the strained film, relaxes each slab's far face, and searches the placings of a few stored endings. It moves a magnetic metal, and some other magnets, only as a whole, and those thin as a usual metal does. For up to three pairs of endings, DFT then relaxes up to 6 Å on each side of the interface, with the rest of the film rigid, and the same atoms of each slab alone. The values are those of the pair with the highest work of separation less the cost of its two cuts, which is the potential's less what the bare slabs gain in DFT. Band edges are the unstrained bulk crystals' in HSE06, plus spin–orbit shifts from r²SCAN in VASP where an element is as heavy as Cu (in a magnet, only with Se, Br, Te or I). They are lined up by the atoms' potentials in each slab's middle, and followed to the interface along any field there. Where a metal's carriers enter r²SCAN's own bands, they are read just behind the relaxed atoms. The crystals were relaxed once beforehand in VASP's r²SCAN+rVV10, and PET-MAD ranked their faces.", "check_against_measurements": {"summary": "The valence offsets were compared with published measurements on 103 pairs, whatever face was measured, and the conduction offsets on 40, many of them derived from measured gaps. They were 0.91 and 0.93 eV off (root mean square). Half of the valence offsets were within 0.38 eV, but 19 missed by over 1 eV, and the worst by 3.9 eV. Sorted afterwards, those with a face that is said to be made neutral by a partly filled plane, or with a warning of a field, did no better than predicting no change, and those with a gap of over 6 eV were about 1.2 eV off. The work and the dipole are unchecked. About a fifth of the library was added after this comparison: most of its magnets, ordered alloys and semimetals, every crystal of over 24 atoms, and those with Pr, Nd or a noble gas.", "properties": {"valence offset": {"bar": "missed, with a mean error in a change of 0.92 eV, against a bar of 0.35 and 1.76 for predicting no change", "least_change_taken_as_resolved": "0.95 eV"}, "conduction offset": {"bar": "missed, with a mean error in a change of 0.70 eV, against a bar of 0.35 and 1.42 for predicting no change", "least_change_taken_as_resolved": "0.95 eV"}}}, "known_limit": "Our DFT code often warns that a k-mesh, which is shifted off Γ, lacks the crystal's symmetry. For 107 bulk crystals with that warning, the HSE06 gaps were within 0.1 eV of VASP's. Its effect on the slabs is untested.", "no_result": "In the learned potential PET-MAD the two crystals' atoms mix at once, so the search found no abrupt interface.", "run_times": ["r²SCAN+rVV10 potentials and edges of a bulk crystal in our DFT code, 2 runs (2 to 3 atoms): 4 to 5 s each on 16 vCPUs (AMD EPYC).", "HSE06 band edges of a bulk crystal in our DFT code, 2 runs (2 to 3 atoms): 7 to 8 s each on 16 vCPUs (AMD EPYC)."]}